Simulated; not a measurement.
{"property": "energy of slip along a plane", "host": "TiSi2", "host_structure": "C40", "slip": "slip by 1/3[2 -1 -1 0] on (0 1 -1 0)", "series": ["The slip by 1/3[2 -1 -1 0] on (0 1 -1 0) in C40 crystals", "Slip in C40 TiSi2"], "definition": "It's the generalised stacking-fault energy: the excess over the perfect crystal, for each unit of area, as the crystal above a plane slips on that below. Its highest value is the unstable fault energy, and isn't a dislocation's Peierls barrier. On the straight path the atoms and the cell relax only along the normal. Its second half mirrors its first. On the free path they also relax sideways, at right angles to the vector. No atom relaxes along the vector, and the plane keeps its smallest cell, so a lower route may exist. This slip was chosen for its wide gap and short vector, and needn't be one that the crystal uses. Where the plane has unlike gaps between its layers of atoms, the curve is for one of them, which the structure shows.", "method": "r²SCAN, with plane waves and PAW, in a leaning periodic cell of 45 atoms with no vacuum, and one slip plane in its 20 Å. The learned potential PET-MAD mapped 187 shifts, up to 1.6 Å to either side of the straight path, in each of 2 gaps between atomic planes, and chose the gap. Its lowest route gave the free path's starts. The plane waves faded out smoothly about a cutoff of 360 eV, with Gaussian smearing of 0.2 eV, and energies are taken to zero width. It was relaxed on 7×5×2 k-points, and its energy is on 12×9×2. The DFT code's search for lower electronic states ran on each final structure, on the coarser mesh, and included magnetic ones. PBEsol, RPBE and LDA repeated the highest points as single points on r²SCAN's structures, at 330, 330 and 330 eV. The structures were scaled by 0.996 for PBEsol, 1.011 for RPBE and 0.989 for LDA, which brings the pure host to that functional's own volume. There is no spin–orbit coupling, and no vibration or temperature. Neighbours are listed out to 3.11 Å, or to 1.22 times the nearest one's distance if that is more.", "known_errors": "The energy of slip hasn't been checked against measurements. Cells half as long again moved six curves' tops by 0.3% on average. A search on a wider grid, with about four times the points, found no lower unbroken path for any of 20 curves drawn at random.", "geometry_r2SCAN": {"vector_in_the_printed_cells_ang": [-4.706, 0.0, 0.0], "its_length_ang": 4.706, "gap_between_the_atomic_planes_ang": 0.659}, "straight_path": {"highest_energy_mJ_per_m2": {"r2SCAN": 2146, "PBEsol": 2320, "RPBE": 1999, "LDA": 2332}, "agreement": "The methods agree on the sign. They span 333, or 15% of their mean size.", "its_share_of_the_vector": 0.31, "steepest_slope_r2SCAN_GPa": 28.32, "curve_r2SCAN": {"share_of_the_vector": [0.062, 0.125, 0.188, 0.25, 0.312, 0.375, 0.438, 0.5], "energy_mJ_per_m2": [310, 1075, 1787, 2101, 2146, 2092, 2038, 2018], "restoring_stress_GPa": [20.19, 28.09, 17.6, 4.93, -1.05, -2.17, -1.39, 0.0], "expansion_along_the_normal_ang": [0.01, 0.1, 0.28, 0.53, 0.75, 0.87, 0.93, 0.95], "shortest_distance_across_the_plane_ang": ["Si–Si 2.42", "Si–Si 2.31", "Si–Si 2.30", "Si–Si 2.33", "Si–Si 2.34", "Si–Si 2.34", "Si–Si 2.35", "Si–Si 2.36"]}, "at_the_highest_point_r2SCAN": {"on_the_coarser_mesh_mJ_per_m2": 2151, "nearest_inequivalent_atoms": [{"element": "Si", "height_ang": -1.49, "neighbours_ang": "1 Si at 2.442, 1 Ti at 2.512, 1 Si at 2.537, 1 Ti at 2.603, 1 Ti at 2.633, 1 Si at 2.660, 1 Ti at 2.696", "bader_charge_e": -0.63}, {"element": "Si", "height_ang": -1.48, "neighbours_ang": "1 Si at 2.341, 1 Ti at 2.523, 1 Si at 2.540, 1 Ti at 2.601, 1 Ti at 2.631, 1 Si at 2.675, 1 Ti at 2.694", "bader_charge_e": -0.64}, {"element": "Ti", "height_ang": -0.76, "neighbours_ang": "1 Si at 2.539, 2 Si at 2.602, 1 Si at 2.676, 2 Si at 2.700, 1 Si at 2.765", "bader_charge_e": 1.27}, {"element": "Si", "height_ang": 0.72, "neighbours_ang": "1 Si at 2.341, 1 Ti at 2.563, 1 Si at 2.625, 1 Ti at 2.670, 1 Si at 2.710, 1 Ti at 2.732", "bader_charge_e": -0.5}, {"element": "Si", "height_ang": 0.76, "neighbours_ang": "1 Si at 2.442, 1 Ti at 2.536, 1 Si at 2.611, 1 Ti at 2.655, 1 Si at 2.675, 1 Ti at 2.676, 1 Ti at 2.718", "bader_charge_e": -0.64}, {"element": "Si", "height_ang": 1.62, "neighbours_ang": "2 Ti at 2.520, 1 Ti at 2.530, 1 Ti at 2.539, 1 Si at 2.611, 1 Si at 2.625, 2 Si at 2.644, 2 Si at 3.087", "bader_charge_e": -0.82}], "cell_ang": [[4.706, 0.0, 0.0], [0.0, 6.559, 0.0], [0.882, 0.0, 21.129]], "atoms_ang": ["Si 3.566 1.093 0.411", "Si 1.141 5.466 0.411", "Si 4.706 3.279 1.069", "Ti 1.177 1.093 1.798", "Ti 3.530 5.466 1.794", "Si 2.353 3.279 2.503", "Si 3.494 1.093 3.172", "Si 1.213 5.466 3.173", "Ti 4.706 3.279 3.827", "Si 1.213 1.093 4.479", "Si 3.494 5.466 4.473", "Si 2.353 3.279 5.099", "Ti 3.530 1.093 5.889", "Ti 1.177 5.466 5.903", "Si 4.706 3.279 6.540", "Si 1.141 1.093 7.138", "Si 3.566 5.466 7.148", "Ti 2.353 3.279 7.864", "Si 2.095 1.093 9.386", "Si 4.376 5.466 9.344", "Si 3.236 3.279 10.245", "Ti 4.412 1.093 10.682", "Ti 2.059 5.466 10.670", "Si 0.882 3.279 11.451", "Si 2.023 1.093 12.060", "Si 4.448 5.466 12.054", "Ti 3.236 3.279 12.776", "Si 4.448 1.093 13.386", "Si 2.023 5.466 13.390", "Si 0.882 3.279 14.055", "Ti 2.059 1.093 14.765", "Ti 4.412 5.466 14.760", "Si 3.236 3.279 15.507", "Si 4.376 1.093 16.153", "Si 2.095 5.466 16.153", "Ti 0.882 3.279 16.810", "Si 2.095 1.093 17.467", "Si 4.376 5.466 17.466", "Si 3.236 3.279 18.130", "Ti 4.412 1.093 18.844", "Ti 2.059 5.466 18.846", "Si 0.882 3.279 19.567", "Si 2.023 1.093 20.224", "Si 4.448 5.466 20.225", "Ti 3.236 3.279 20.886"]}}, "free_path": {"highest_energy_mJ_per_m2": {"r2SCAN": 1893, "PBEsol": 2124, "RPBE": 1795, "LDA": 2139}, "agreement": "The methods agree on the sign. They span 344, or 17% of their mean size.", "its_share_of_the_vector": 0.65, "curve_r2SCAN": {"share_of_the_vector": [0.062, 0.125, 0.188, 0.25, 0.312, 0.375, 0.438, 0.5, 0.562, 0.625, 0.65, 0.688, 0.75, 0.812, 0.875, 0.938], "energy_mJ_per_m2": [293, 988, 1347, 1593, 1876, 1888, 1861, 1847, 1861, 1888, 1893, 1876, 1593, 1347, 988, 293], "restoring_stress_GPa": [19.14, 21.1, 8.05, 9.29, 2.31, -0.77, -0.86, 0.0, 0.86, 0.77, 0.12, -2.38, -9.27, -8.08, -21.08, -19.15], "expansion_along_the_normal_ang": [0.01, 0.08, 0.13, 0.23, 0.65, 0.82, 0.89, 0.91, 0.89, 0.82, 0.77, 0.65, 0.23, 0.13, 0.08, 0.01], "move_to_the_side_ang": [0.05, 0.22, 0.54, 0.72, 0.44, 0.24, 0.11, 0.0, -0.11, -0.24, -0.3, -0.44, -0.72, -0.54, -0.23, -0.05], "shortest_distance_across_the_plane_ang": ["Si–Si 2.43", "Si–Si 2.35", "Si–Si 2.32", "Si–Si 2.30", "Si–Si 2.37", "Si–Si 2.38", "Si–Si 2.38", "Si–Si 2.38", "Si–Si 2.38", "Si–Si 2.38", "Si–Si 2.37", "Si–Si 2.37", "Si–Si 2.31", "Si–Si 2.32", "Si–Si 2.35", "Si–Si 2.43"]}, "at_the_highest_point_r2SCAN": {"on_the_coarser_mesh_mJ_per_m2": 1898, "nearest_inequivalent_atoms": [{"element": "Si", "height_ang": -1.52, "neighbours_ang": "1 Si at 2.374, 1 Si at 2.449, 1 Ti at 2.495, 1 Ti at 2.586, 1 Ti at 2.610, 1 Si at 2.653, 1 Ti at 2.675", "bader_charge_e": -0.68}, {"element": "Si", "height_ang": -1.48, "neighbours_ang": "1 Si at 2.401, 1 Si at 2.445, 1 Ti at 2.554, 1 Ti at 2.609, 1 Ti at 2.630, 1 Si at 2.681, 1 Ti at 2.694", "bader_charge_e": -0.68}, {"element": "Ti", "height_ang": -0.72, "neighbours_ang": "1 Si at 2.495, 1 Si at 2.533, 1 Si at 2.554, 2 Si at 2.740, 1 Si at 2.781, 1 Si at 2.809, 1 Si at 2.823", "bader_charge_e": 1.26}, {"element": "Si", "height_ang": 0.72, "neighbours_ang": "1 Si at 2.374, 1 Si at 2.436, 1 Ti at 2.683, 1 Ti at 2.700, 1 Si at 2.744, 1 Ti at 2.746, 1 Ti at 2.823, 1 Si at 3.107", "bader_charge_e": -0.58}, {"element": "Si", "height_ang": 0.78, "neighbours_ang": "1 Si at 2.401, 1 Si at 2.429, 1 Ti at 2.650, 1 Ti at 2.667, 1 Ti at 2.713, 1 Si at 2.717, 1 Ti at 2.781, 1 Si at 3.061", "bader_charge_e": -0.59}, {"element": "Si", "height_ang": 1.68, "neighbours_ang": "1 Si at 2.429, 1 Si at 2.436, 1 Ti at 2.495, 1 Ti at 2.533, 1 Ti at 2.569, 1 Ti at 2.579, 2 Si at 2.615, 1 Si at 3.061, 1 Si at 3.095", "bader_charge_e": -0.81}], "cell_ang": [[4.706, 0.0, 0.0], [0.0, 6.559, 0.0], [-0.706, 0.303, 21.152]], "atoms_ang": ["Si 3.566 1.106 0.425", "Si 1.141 5.483 0.425", "Si 0.000 3.295 1.082", "Ti 1.177 1.104 1.814", "Ti 3.530 5.485 1.813", "Si 2.353 3.296 2.513", "Si 3.494 1.118 3.192", "Si 1.213 5.471 3.189", "Ti 0.000 3.301 3.838", "Si 1.213 1.093 4.477", "Si 3.494 5.490 4.489", "Si 2.353 3.286 5.116", "Ti 3.530 1.090 5.929", "Ti 1.177 5.475 5.926", "Si 0.000 3.287 6.520", "Si 1.141 1.206 7.126", "Si 3.566 5.351 7.165", "Ti 2.353 3.235 7.924", "Si 0.507 1.662 9.368", "Si 2.788 5.532 9.429", "Si 1.647 3.587 10.331", "Ti 2.824 1.330 10.679", "Ti 0.471 5.857 10.672", "Si 4.001 3.601 11.471", "Si 0.435 1.402 12.098", "Si 2.860 5.792 12.133", "Ti 1.647 3.591 12.826", "Si 2.860 1.418 13.429", "Si 0.435 5.771 13.422", "Si 4.001 3.597 14.091", "Ti 0.471 1.412 14.799", "Ti 2.824 5.782 14.804", "Si 1.647 3.596 15.553", "Si 2.788 1.408 16.193", "Si 0.507 5.788 16.191", "Ti 4.001 3.598 16.850", "Si 0.507 1.412 17.506", "Si 2.788 5.782 17.507", "Si 1.647 3.597 18.171", "Ti 2.824 1.411 18.885", "Ti 0.471 5.784 18.883", "Si 4.001 3.597 19.606", "Si 0.435 1.413 20.263", "Si 2.860 5.782 20.263", "Ti 1.647 3.597 20.925"]}}, "perfect_crystal_r2SCAN": {"space_group": "P6_222 (180)", "unstrained_cell_to_which_the_indices_refer": {"a_ang": 4.706, "b_ang": 4.706, "c_ang": 6.559, "alpha": 90.0, "beta": 90.0, "gamma": 120.0}, "bulk_modulus_at_fixed_shape_and_sites_GPa": 152, "atoms": [{"element": "Si", "neighbours_ang": "2 Si at 2.552, 2 Ti at 2.585, 1 Si at 2.634, 2 Ti at 2.697, 1 Ti at 2.759, 2 Si at 2.760", "bader_charge_e": -0.63}, {"element": "Ti", "neighbours_ang": "4 Si at 2.585, 4 Si at 2.697, 2 Si at 2.759", "bader_charge_e": 1.26}]}, "run_times": ["r²SCAN relaxation of the perfect crystal, in the DFT code (9 atoms): 48 s on 8 vCPUs (AMD EPYC).", "a search of paths of slip on the learned potential PET-MAD (27 atoms): 130 s on 16 vCPUs (AMD EPYC).", "r²SCAN single points of the perfect crystal, in the DFT code (45 atoms): 240 s on 8 vCPUs (AMD EPYC).", "r²SCAN relaxations and single points along a slip, in the DFT code, 25 runs (45 atoms): 122 to 338 s each on 16 vCPUs (AMD EPYC).", "PBEsol search for the perfect crystal's volume, in the DFT code (9 atoms): 11 s on 8 vCPUs (AMD EPYC).", "PBEsol single points on r²SCAN's structures, in the DFT code (45 atoms): 250 s on 16 vCPUs (AMD EPYC).", "RPBE search for the perfect crystal's volume, in the DFT code (9 atoms): 18 s on 8 vCPUs (AMD EPYC).", "RPBE single points on r²SCAN's structures, in the DFT code (45 atoms): 195 s on 16 vCPUs (AMD EPYC).", "LDA search for the perfect crystal's volume, in the DFT code (9 atoms): 11 s on 8 vCPUs (AMD EPYC).", "LDA single points on r²SCAN's structures, in the DFT code (45 atoms): 169 s on 16 vCPUs (AMD EPYC)."]}